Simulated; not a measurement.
{"series": "Ga in place of W at the dislocations of W", "what_changes": "the dislocation", "about": "These values are gathered from the members' own records, and the series may have further members that aren't given here. A pair of members is compared in the methods that have both. The methods disagree on it if two put it in opposite orders, each by more than any stated margin, and it's otherwise too close to tell if one is within that margin. Signs are counted likewise. A percentage is null where the mean size is within the margin. Agreement between methods doesn't show that they're right.", "quantities": [{"quantity": "the binding energy at the best place found, in eV (positive for attraction)", "methods_and_checks": ["Plane-wave PAW DFT, on periodic arrays of dislocations 1 to 4 nm apart. PBEsol relaxed the structures, or RPBE those of Fe, Co and Ni, and the other methods are single points. This kind of calculation narrowly missed its check against measurements. r²SCAN gave 9 of 13 bindings within a factor of 1.5 (median error 18%), while H in Al, N in Fe, O in Ta and Ag in Al were 36 to 70% too weak. Differences between like cases had 13 of 16 signs right, but a median error of 53%, where 50% was allowed. That covers only the hosts Al, Fe, Ni, Cu, Ag, Ta and W."], "members": [{"member": "1/2⟨111⟩ 71° mixed dislocation", "PBEsol": 0.93, "r²SCAN": 0.99, "RPBE": 0.85}, {"member": "1/2⟨111⟩ edge dislocation", "PBEsol": 1.03, "r²SCAN": 1.16, "RPBE": 0.97}, {"member": "1/2⟨111⟩ screw dislocation", "PBEsol": 0.73, "r²SCAN": 0.78, "RPBE": 0.72}, {"member": "⟨100⟩ edge dislocation", "PBEsol": 1.7, "r²SCAN": 1.81, "RPBE": 1.6}], "agreement": {"margin": 0.03, "all methods": {"on_each_member's_sign": {"agree": 4, "disagree": 0}, "on_each_pair's_order": {"agree": 6, "disagree": 0}}, "r²SCAN against PBEsol": {"on_each_member's_sign": {"agree": 4, "disagree": 0}, "on_each_pair's_order": {"agree": 6, "disagree": 0}, "mean_difference": 0.0875, "mean_absolute_difference_as_percent_of_the_mean_size": 8.0, "mean_absolute_difference_in_changes_between_members_as_percent_of_their_mean_size": 9.6}, "RPBE against PBEsol": {"on_each_member's_sign": {"agree": 4, "disagree": 0}, "on_each_pair's_order": {"agree": 6, "disagree": 0}, "mean_difference": -0.0625, "mean_absolute_difference_as_percent_of_the_mean_size": 5.7, "mean_absolute_difference_in_changes_between_members_as_percent_of_their_mean_size": 9.6}}}]}